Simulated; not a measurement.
{"material": "I4/mmm TiAl₃(112) on I4/mmm Ba₄As₂O(001)", "family": "metals on semiconductors and insulators", "design": {"substrate": "Ba4As2O", "film": "TiAl3", "fit": 1}, "method": "One abrupt interface between two stoichiometric slabs in vacuum, at 0 K, with the film strained to the substrate. Indices are on the axes of each space group's standard setting. Each crystal was relaxed beforehand in r²SCAN+rVV10 in VASP. The learned potential PET-MAD ranked its faces and endings, and with D3 chose the arrangement, and but for magnetic metals and some other magnets set the film's thinning and inner displacements and each slab's far face, which DFT holds as they are. r²SCAN+rVV10 in our DFT code (PAW, 480 eV, dipole correction) relaxed up to 6 Å on each side of the interface, and the same atoms of each slab alone, for up to three pairs of endings. The values are those of the pair with the highest work of separation less the cost of its two cuts, which is the potential's less what the bare slabs gain in DFT. Band edges are those of the unstrained bulk crystals in HSE06, plus any spin–orbit shift from r²SCAN in VASP, lined up by the atoms' potentials in each slab's middle, and followed to the interface along any field there.", "check_against_measurements": {"summary": "The barriers were compared with published measurements on 249 pairs, whatever face was measured and with a pair's two barriers related by its measured gap, and were 0.45 eV off for electrons and 0.53 for holes (root mean square), with the largest misses on wide gaps. Their differences between two substrates under one metal beat predicting none, though for electrons only narrowly without the gaps of over 5 eV, but those between two metals on one substrate didn't: they were 0.44 eV off against 0.38, though 70% of those measured at 0.2 eV or more had the right sign. The works were compared with those of 62 pairs, mostly from liquid drops on ceramics or glass and then raised by 28% (the median by which the solid metals' calculated surface energies exceed their liquids' measured surface tensions), and were 0.76 J/m² too high on average, most of all on nitrides, SiC and diamond, and their differences were worse than predicting none (1.04 against 0.54 J/m²). The dipole is unchecked. Where two metals' barriers were calculated to differ by 0.65 eV or more, the measured difference was typically a third of that, so a ranking of metals is the calculation's, and may not hold in real contacts. The 25 electron barriers that were calculated at 0.6 eV or less, with 1.5 eV or more for holes, were 0.5 eV too low on average. About a fifth of the library was added after this comparison: most of its magnets, ordered alloys and semimetals, every crystal of over 24 atoms, and those with Pr, Nd or a noble gas. Eleven electron barriers with those metals, seven of them Cr's, were then 0.77 eV off, or 0.43 without Cr on BN, which was 2.2 eV too low. Three more were stopped unfinished.", "properties": {"electron barrier": {"bar": "missed, with an error in a change of substrate of 0.63 eV, against a bar of 0.40 and 1.31 for predicting no change", "least_change_taken_as_resolved": "0.65 eV"}, "hole barrier": {"bar": "missed, with an error in a change of substrate of 0.80 eV, against a bar of 0.40 and 1.71 for predicting no change", "least_change_taken_as_resolved": "0.8 eV"}}, "failed": {"a barrier's change between two metals on one substrate": "an error of 0.44 eV, against a bar of 0.40 and 0.38 for predicting no change", "work of separation": "an error in a change of 1.04 J/m², against a bar of 0.45 and 0.54 for predicting no change"}}, "known_limit": "Against measurements of liquid metals on crystals with a gap, this method's works of separation did worse than predicting no change. They are those of ideal, clean faces, and can be many times the measured ones, above all on diamond, SiC and nitrides. Our DFT code often warns that a k-mesh, which is shifted off Γ, lacks the crystal's symmetry. For 107 bulk crystals with that warning, the HSE06 gaps were within 0.1 eV of VASP's. Its effect on the slabs is untested.", "warnings": ["Nothing tests how far the two crystals would react in time, or whether this interface could be grown. Other faces, endings or oxygen contents can give very different values."], "caution": "Some of these results are doubtful; see the notes after them.", "substrate": {"formula": "Ba4As2O", "space_group": "I4/mmm", "lattice_lengths_A": [5.136, 5.136, 17.242], "face": "(001)", "cells_in_the_ending": 1, "outer_planes_before_relaxing": "Ba, As at 0.7 Å", "on_the_relaxed_bare_face": "each element's outermost atom lies at a depth of 0.0 Å for Ba, 0.7 Å for As and 2.6 Å for O", "hse06_gap_eV": 1.13, "r2scan_rvv10_gap_without_spin_orbit_coupling_eV": 0.94, "spin_orbit_coupling_included": true, "bare_ionisation_energy_eV": 3.27, "bare_electron_affinity_eV": 2.13}, "film": {"formula": "TiAl3", "space_group": "I4/mmm", "lattice_lengths_A": [3.816, 3.816, 8.548], "face": "(112)", "cells_in_the_ending": 1, "outer_planes_before_relaxing": "TiAl₃, TiAl₃ at 2.3 Å", "on_the_relaxed_bare_face": "each element's outermost atom lies at a depth of 0.0 Å for Al and 0.3 Å for Ti", "note": "The lattice lengths are the unstrained crystal's, and the bare levels the strained film's.", "bare_work_function_eV": 4.26}, "fit": "1 cell of TiAl₃(112) on 1 of Ba₄As₂O(001), with [1-10] along [010], in 26.4 Å² and 45 atoms; the film is strained by +1.6% and −4.8% in the plane and +0.1% along its normal", "values": {"electron_barrier_eV": 0.11, "hole_barrier_eV": 1.02, "work_of_separation_J_per_m2": 1.05, "shortest_distance_across_A": 2.77, "interface_dipole_eV": 2.02}, "standard_errors": {"electron_barrier_eV": 0.2, "hole_barrier_eV": 0.2, "interface_dipole_eV": 0.2}, "definitions": {"electron_barrier_eV": "The substrate's conduction edge less the Fermi level.", "hole_barrier_eV": "The Fermi level less the substrate's valence edge.", "work_of_separation_J_per_m2": "The energy to part the interface into two relaxed slabs, with the film still strained.", "shortest_distance_across_A": "The shortest distance between an atom of the substrate and one of the film.", "interface_dipole_eV": "How far joining raises the film's levels against the substrate's, from where a common vacuum level puts them.", "standard_errors": "Rough allowances for tied endings, a field in a slab, charge in r²SCAN's bands or a semimetal's gap on the k-mesh. They aren't statistical, and leave out the method's own error."}, "search": ["the learned potential PET-MAD, with D3's dispersion, relaxed 32 placings, and has a work of separation of 1.09 J/m² for this one", "Ba₄As₂O ends, before relaxing and in one cell of its face, in Ba, As at 0.7 Å", "TiAl₃ ends, before relaxing and in one cell of its face, in TiAl₃, TiAl₃ at 2.3 Å"], "other_endings": [], "bonding": "shortest distance across 2.77 Å (Ti–As, the film's atom first); contacts within 1.17 times their covalent radii and 0.7 Å of both atoms' shortest: Ti–As 3.8 per nm² at 2.77 Å, Al–Ba 15.2 per nm² at 3.19–3.80 Å", "structure": {"cell_A": [[5.136, 0.0, 0.0], [0.0, 5.136, 0.0], [0.0, 0.0, 50.4]], "symbols": "Ba As Ba Ba O As Ba Ba As Ba Ba O As Ba Ba As Ba Ba O As Ba Ti Al Al Al Ti Al Al Al Ti Al Al Al Ti Al Al Al Ti Al Al Al Ti Al Al Al", "substrate_atoms": 21, "positions_from_the_learned_potential_A": [[0.0, 0.01, 6.52], [2.56, 2.57, 7.25], [2.57, 0.0, 9.5], [5.13, 2.57, 9.5], [0.0, 0.0, 9.08], [2.57, 2.57, 11.99], [0.0, 0.0, 12.67], [2.57, 2.57, 15.25], [0.0, 0.0, 15.93], [0.0, 2.57, 18.27], [2.57, 0.0, 18.27], [2.57, 2.57, 18.27], [0.0, 0.0, 20.61], [2.57, 2.57, 21.29], [0.0, 0.0, 23.87], [2.57, 2.57, 24.55], [2.57, 0.01, 26.87], [5.13, 2.57, 26.85], [0.0, 5.13, 26.75], [2.57, 2.57, 29.39], [0.0, 5.13, 29.67], [0.02, 4.66, 43.77], [2.59, 4.87, 43.88], [3.89, 2.16, 43.85], [1.27, 2.16, 43.85], [2.58, 3.27, 41.6], [0.02, 3.22, 41.53], [1.3, 0.69, 41.56], [3.87, 0.69, 41.56], [0.01, 1.8, 39.28], [2.58, 1.8, 39.27], [3.87, 4.37, 39.28], [1.3, 4.37, 39.28], [2.58, 0.34, 36.99], [0.01, 0.34, 36.99], [1.3, 2.91, 36.99], [3.87, 2.91, 36.99], [0.02, 4.02, 34.73], [2.58, 3.98, 34.7], [3.86, 1.46, 34.73], [1.3, 1.47, 34.73], [2.58, 2.6, 32.13], [0.02, 2.44, 32.41], [1.32, 5.13, 32.57], [3.85, 5.13, 32.57]], "relaxed_positions_A": [[0.0, 0.01, 6.52], [2.56, 2.57, 7.25], [2.57, 0.0, 9.5], [5.13, 2.57, 9.5], [0.0, 0.0, 9.08], [2.57, 2.57, 11.99], [0.0, 0.0, 12.67], [2.57, 2.57, 15.25], [0.0, 0.0, 15.93], [0.0, 2.57, 18.27], [2.57, 0.0, 18.27], [2.57, 2.57, 18.27], [0.0, 0.0, 20.61], [2.57, 2.57, 21.29], [0.0, 0.0, 23.87], [2.57, 2.57, 24.55], [2.57, 0.0, 26.85], [5.14, 2.56, 26.83], [0.0, 5.13, 26.65], [2.57, 2.57, 29.35], [0.01, 5.12, 29.67], [0.01, 4.68, 43.81], [2.58, 4.89, 43.92], [3.89, 2.18, 43.89], [1.27, 2.17, 43.89], [2.58, 3.28, 41.64], [0.01, 3.24, 41.57], [1.3, 0.71, 41.6], [3.87, 0.71, 41.6], [0.01, 1.82, 39.32], [2.58, 1.82, 39.32], [3.87, 4.39, 39.32], [1.3, 4.39, 39.32], [2.58, 0.35, 37.04], [0.01, 0.36, 37.03], [1.3, 2.93, 37.04], [3.87, 2.93, 37.04], [0.01, 4.04, 34.78], [2.58, 3.99, 34.72], [3.86, 1.47, 34.75], [1.3, 1.47, 34.75], [2.58, 2.6, 32.12], [0.01, 2.46, 32.39], [1.32, 5.12, 32.58], [3.84, 5.12, 32.58]], "largest_force_eV_per_A": 0.014}, "notes_on_the_results": {"warnings": ["The Fermi level has reached r²SCAN's own conduction band, whose carriers hold it back, so the barriers are less sure. The edges are read just behind the relaxed atoms."]}, "run_times": ["structure search with the learned potential PET-MAD and D3 (45 atoms): 79 s on 16 vCPUs (AMD EPYC).", "r²SCAN+rVV10 potentials and edges of a bulk crystal in our DFT code (7 atoms): 6 s on 16 vCPUs (AMD EPYC).", "HSE06 band edges of a bulk crystal in our DFT code (7 atoms): 10 s on 16 vCPUs (AMD EPYC).", "r²SCAN+rVV10 relaxation of a slab in our DFT code, 3 runs (21 to 45 atoms): 43 to 97 s each on 16 vCPUs (Intel Xeon).", "r²SCAN+rVV10 single point of a slab in our DFT code, 3 runs (21 to 45 atoms): 31 to 94 s each on 16 vCPUs (Intel Xeon)."]}